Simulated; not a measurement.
{"property": "nucleation of a metal on a surface: a small cluster, flat against heaped", "metal": "Ta", "atoms": 5, "substrate": "monolayer WSe₂", "series": ["Ta clusters on monolayer WSe₂, by the number of atoms", "Clusters of 5 atoms on monolayer WSe₂, by the metal", "Clusters of 5 Ta atoms, by the substrate"], "slab": "It's one free-standing layer. Its cell has 48 atoms.", "method": "Plane-wave PAW DFT, with a dipole correction, a 2×2 k-mesh and 0.03 eV of Gaussian smearing, from which the energies are extrapolated to none. r²SCAN+rVV10 (cutoff 450 eV) chose the structures. PBEsol (420 eV) and rev-vdW-DF2 (420 eV) relaxed those again wherever they give a value, with no wider search. Each of these has its own lattice constant. In the DFT code each final energy had a search for lower electronic states with collinear spins, which doesn't try every magnetic order. There is no spin–orbit, zero-point or thermal term, and no vibrations were calculated. The free atom is in each method's lowest state, which needn't be the real atom's.", "search": "The learned potentials PET-MAD-S v1.6.0 and PET-OMat-S v1.0.0 (with D3) and a third one relaxed 470 random, grown and altered starts, and any that split or came within 4.3 Å of its periodic image was dropped. r²SCAN+rVV10 at 450 eV on a 1×1 k-mesh shifted off Γ began to relax 19 of their low structures, and went on with 8, of which 4 had the full settings. A potential also chose some of the relaxations' steps, but every structure here ends on DFT's own forces (at most 0.06 eV/Å, or 0.08 in the other relaxed methods).", "definitions": "A cluster is heaped if an atom sits on top of others, or stands over 1.2 Å above one and clearly further from the slab, so an upright one counts. Any other is called flat, and can be tilted, puckered or even three-dimensional. Either may be a saddle. One under which a bond of the slab has parted counts apart, as reacted. Reactions, alloying and defects weren't searched for. But for their difference, the energies are of the lower of flat and heaped, and a positive binding is a gain.", "known_errors": "This method missed our own marks against measurements. In r²SCAN+rVV10, dimers' binding on metals had a median error of 47% (0.09 eV; always guessing the measured median gives 34%), too strong in 6 of 14, with the right sign in 10 of 11 changes over 0.1 eV. Lone atoms' binding, nearly all on metals, had a median error of 26% (0.53 eV; always guessing the measured median gives 15%), too strong in 21 of 26, with the right sign in 48 of 62 changes over 0.1 eV. Whether the flat cluster of six is the lower gave the observed wetting in 50 of 59 pairs, and wrongly said 'wets' in 9 and 'does not wet' in 0, while guessing that metals alone are wetted gets 50. No nitride, silica or passivated face was among these. A search of twice the effort from another seed, on 25 random pairs of this sort, ended over 0.1 eV lower for 8 of 129 structures and as much higher for 1 (by at most 1.2 eV, or 11% of that one's binding against free atoms). It found 6 forms that the first hadn't, and missed 3. With a denser mesh (and a metal one layer thicker) or a wider sheet, the binding per atom of 12 clusters of four against free atoms moved by at most 0.09 eV (2%). Heaped less flat moved by at most 0.11 eV (10% of its mean size), but for one case whose new search missed the lowest heap, by 2.0 eV.", "doubts": ["Some of these results are doubtful; see the notes after them."], "note": "Its flat form's atoms differ in height by 1.3 Å, so that form isn't a level layer.", "energies_eV": {"heaped less flat, for the whole cluster (positive if flat is lower)": {"r²SCAN+rVV10": -2.11, "PBEsol": -2.2, "rev-vdW-DF2": -2.06}, "binding per atom, against lone adatoms": {"r²SCAN+rVV10": 3.07}, "binding of the last atom, against a lone adatom": {"r²SCAN+rVV10": 4.31}, "energy per atom over the bulk metal": {"r²SCAN+rVV10": 3.25, "PBEsol": 3.1, "rev-vdW-DF2": 3.01}, "binding per atom, against free atoms": {"r²SCAN+rVV10": 5.05, "PBEsol": 5.83, "rev-vdW-DF2": 5.25}, "binding against two clusters, of 3 and 2 atoms": {"r²SCAN+rVV10": 6.08, "PBEsol": 6.19, "rev-vdW-DF2": 6.15}}, "agreement_on_the_sign": {"heaped less flat, for the whole cluster (positive if flat is lower)": "all 3 methods agree", "binding per atom, against lone adatoms": "all 3 methods agree"}, "reacted_over_the_lowest_intact_in_r²SCAN+rVV10_eV": -2.1, "structures_in_r²SCAN+rVV10": {"surface_cell_ang": [[13.2, 0.0], [6.6, 11.43]], "flat": {"shape": "three-dimensional", "raised_atoms": 0, "distances_between_neighbours_ang": [2.39, 2.51, 2.51, 2.53, 2.61, 2.61, 2.71], "each_atom's_nearest_in_the_slab_ang": ["Se 2.86", "Se 2.57", "Se 2.48, Se 2.55, Se 2.56", "Se 2.74", "Se 2.61"], "heights_over_the_clean_slab's_highest_atom_but_H_ang": [2.97, 2.51, 1.62, 2.7, 2.48], "largest_move_of_a_slab_atom_but_H_ang": 0.27, "bader_charge_e": 1.57, "atoms'_Hirshfeld_moments_muB": [0.0, 0.1, 0.7, -0.2, 0.2], "moment_of_the_cell_muB": 1.0, "highest_filled_and_lowest_empty_level_on_the_mesh_from_the_vacuum_eV": [-3.91, -3.49], "binding_within_the_cluster_lifted_off_and_frozen_eV": 18.62, "binding_of_that_frozen_cluster_to_the_slab_eV": 4.53, "distance_to_its_periodic_image_ang": 8.6, "atoms_from_its_middle_ang": ["Ta -0.83 -0.61 0.51", "Ta 0.45 1.74 0.06", "Ta 0.58 -2.34 -0.84", "Ta 1.75 -0.40 0.24", "Ta -1.94 1.62 0.02"], "nearest_slab_atoms_ang": ["Se -1.16 -1.27 -2.25", "Se 2.38 -1.28 -2.28", "Se 0.67 -4.30 -2.47", "Se 0.65 1.54 -2.50", "Se -2.58 1.53 -2.50", "W 0.57 -2.25 -4.05"]}, "heaped": {"shape": "three-dimensional", "raised_atoms": 1, "distances_between_neighbours_ang": [2.47, 2.54, 2.56, 2.56, 2.58, 2.58, 2.7, 2.71, 2.99], "each_atom's_nearest_in_the_slab_ang": ["Se 2.59", "Se 2.58, Se 2.69, Se 2.74", "Se 4.18", "Se 3.11, Se 3.11", "Se 2.58, Se 2.69, Se 2.74"], "heights_over_the_clean_slab's_highest_atom_but_H_ang": [2.43, 1.84, 4.09, 2.66, 1.84], "largest_move_of_a_slab_atom_but_H_ang": 0.15, "bader_charge_e": 1.52, "atoms'_Hirshfeld_moments_muB": [0.2, 0.3, 0.2, -0.3, 0.3], "moment_of_the_cell_muB": 1.0, "highest_filled_and_lowest_empty_level_on_the_mesh_from_the_vacuum_eV": [-3.72, -3.46], "binding_within_the_cluster_lifted_off_and_frozen_eV": 21.84, "distance_to_its_periodic_image_ang": 10.0, "atoms_from_its_middle_ang": ["Ta 0.00 1.98 -0.14", "Ta -1.50 -0.04 -0.73", "Ta 0.00 0.06 1.52", "Ta 0.00 -1.95 0.09", "Ta 1.50 -0.04 -0.73"], "nearest_slab_atoms_ang": ["Se 0.00 1.01 -2.55", "Se -1.67 -2.04 -2.53", "Se 1.67 -2.04 -2.53", "Se 3.37 0.88 -2.51", "Se -3.37 0.87 -2.51"]}, "reacted": {"shape": "three-dimensional", "distances_between_neighbours_ang": [2.56, 2.6, 2.63, 2.64, 2.77, 2.88], "each_atom's_nearest_in_the_slab_ang": ["Se 2.58, Se 2.60", "Se 2.56, Se 2.66, Se 2.82", "W 2.68, Se 2.71, W 2.73, Se 2.76, Se 2.80, W 2.98", "Se 2.74", "Se 2.51"], "heights_over_the_clean_slab's_highest_atom_but_H_ang": [2.22, 1.68, 0.26, 2.41], "slab_bonds_parted": {"Se–W": 3}, "largest_move_of_a_slab_atom_but_H_ang": 3.06, "bader_charge_e": 2.75, "atoms'_Hirshfeld_moments_muB": [0.1, 0.0, -0.1, 0.9, 0.1], "moment_of_the_cell_muB": 1.0, "highest_filled_and_lowest_empty_level_on_the_mesh_from_the_vacuum_eV": [-4.01, -3.6], "distance_to_its_periodic_image_ang": 9.1, "atoms_from_its_middle_ang": ["Ta -0.66 0.87 0.43", "Ta -0.51 -1.67 -0.10", "Ta -2.34 -0.42 -1.53", "Ta 1.81 1.78 0.63", "Ta 1.70 -0.58 0.57"], "nearest_slab_atoms_ang": ["Se 1.46 -0.79 -1.92", "Se -2.51 -0.75 1.21", "Se -0.30 1.95 -1.91", "Se -0.26 -3.70 -1.80", "W -1.93 1.12 -3.69", "Se -3.51 2.01 -1.85", "W -3.51 -1.77 -3.59", "Se 3.03 2.05 -1.81", "Se -5.10 -0.79 -1.81", "W -0.39 -1.68 -3.39"]}}, "lone_adatom": {"binding_against_the_free_atom_eV": {"r²SCAN+rVV10": 1.98}, "in_r²SCAN+rVV10": {"each_atom's_nearest_in_the_slab_ang": ["Se 2.52, Se 2.53, Se 2.53"], "heights_over_the_clean_slab's_highest_atom_but_H_ang": [1.6], "largest_move_of_a_slab_atom_but_H_ang": 0.12, "bader_charge_e": 0.72, "atoms'_Hirshfeld_moments_muB": [3.0], "moment_of_the_cell_muB": 5.0, "highest_filled_and_lowest_empty_level_on_the_mesh_from_the_vacuum_eV": [-4.27, -3.64]}}, "free_atom's_unpaired_electrons": {"r²SCAN+rVV10": 3.0, "PBEsol": 3.0, "rev-vdW-DF2": 3.0, "HSE06+D3(BJ)": 3.0}, "bulk_metal_cohesive_energy_eV": {"r²SCAN+rVV10": 8.31, "PBEsol": 8.93, "rev-vdW-DF2": 8.26}, "clean_slab_in_r²SCAN+rVV10": {"band_edges_from_the_vacuum_on_a_3x3_mesh_through_Gamma_eV": [-5.35, -3.64]}, "other_runs": "Those of the lone adatom, the clean slab and the other references are in this pair's record of two atoms, and each smaller cluster's in its own.", "notes_on_the_results": {"doubts": ["With 1, 2 and 5 Ta a reacted structure lies lower in r²SCAN+rVV10, so the intact ones that the energies use are only metastable.", "The program questioned the state or energy of the heaped cluster in r²SCAN+rVV10 (unconfirmed_state)."]}, "run_times": ["relaxations with a learned potential, and not DFT, 5 runs (53 atoms): 1 to 24 s each on one shared H100.", "search for a cluster's structures on the learned potential PET-MAD-S v1.6.0 (53 atoms): 325 s on 8 vCPUs (AMD EPYC).", "search for a cluster's structures on the learned potential PET-OMat-S v1.0.0 (53 atoms): 317 s on 8 vCPUs (AMD EPYC).", "r²SCAN+rVV10 points of a first look at a cluster, in the DFT code, 13 runs (53 atoms): 208 to 482 s each on 8 vCPUs (AMD EPYC).", "r²SCAN+rVV10 points of a first look at a cluster (first steps chosen on PET-MAD-S v1.6.0, corrected to them), in the DFT code, 3 runs (53 atoms): 228 to 347 s each on 8 vCPUs (AMD EPYC, Intel Xeon).", "r²SCAN+rVV10 points of a first look at a cluster (first steps chosen on PET-OMat-S v1.0.0, corrected to them), in the DFT code, 3 runs (53 atoms): 222 to 375 s each on 8 vCPUs (AMD EPYC).", "r²SCAN+rVV10 points that relax a cluster, in the DFT code, 3 runs (53 atoms): 229 to 1,381 s each on 8 vCPUs (AMD EPYC, Intel Xeon).", "r²SCAN+rVV10 points that relax a cluster (first steps chosen on PET-OMat-S v1.0.0, corrected to them), in the DFT code, 3 runs (53 atoms): 170 to 280 s each on 8 vCPUs (AMD EPYC).", "r²SCAN+rVV10 points that relax a cluster (first steps chosen on PET-MAD-S v1.6.0, corrected to them), in the DFT code, 2 runs (53 atoms): 594 to 2,564 s each on 8 vCPUs (AMD EPYC, Intel Xeon).", "r²SCAN+rVV10 points that relax a cluster, with the search for lower states, in the DFT code, 2 runs (53 atoms): 529 to 632 s each on 16 vCPUs (AMD EPYC).", "r²SCAN+rVV10 points that relax a cluster, with the search for lower states (first steps chosen on PET-OMat-S v1.0.0, corrected to them), in the DFT code, 2 runs (53 atoms): 911 to 2,996 s each on 16 vCPUs (Intel Xeon).", "PBEsol points that relax a cluster, with the search for lower states, in the DFT code (53 atoms): 217 s on 16 vCPUs (AMD EPYC).", "rev-vdW-DF2 points that relax a cluster, with the search for lower states, in the DFT code (53 atoms): 616 s on 16 vCPUs (Intel Xeon).", "r²SCAN+rVV10 single points of a cluster lifted off its slab, with the search for lower states, in the DFT code, 2 runs (5 atoms): 177 to 207 s each on 8 vCPUs (AMD EPYC, Intel Xeon).", "PBEsol points that relax a cluster, with the search for lower states (first steps chosen on PET-OMat-S v1.0.0, corrected to them), in the DFT code (53 atoms): 441 s on 16 vCPUs (Intel Xeon).", "rev-vdW-DF2 points that relax a cluster, with the search for lower states (first steps chosen on PET-OMat-S v1.0.0, corrected to them), in the DFT code (53 atoms): 282 s on 16 vCPUs (AMD EPYC)."]}